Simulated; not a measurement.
{"formula": "CuRuF7", "space_group": "Imma", "property": "surface energy and band edges", "of": {"face": "(1 2 1)", "terminations": ["F, with F at 0.24 Å, F at 0.83 Å, CuRuF2 (out of CuRu2F2) at 1.43 Å, F at 2.04 Å, F at 2.63 Å, F at 2.87 Å and Cu at 3.26 Å beneath it as cut", "F, with F at 0.99 Å, F at 1.42 Å, Ru (out of CuRu2F2) at 1.72 Å, F at 2.02 Å, F at 2.45 Å and F at 3.44 Å beneath it as cut"]}, "method": {"name": "r²SCAN on a slab", "program": "dft"}, "notes": ["The cut isn't flat, but goes round some atoms.", "The cut breaks 6.9 Cu–F (1.84 to 2.11 Å) bonds per nm², for the two new faces together.", "The slab's two sides differ, so its energy and stress are their means, and any pair of numbers is in the order of the terminations.", "The slab is bare and stoichiometric. A learned potential (PET-OMat) chose its cut.", "The remaining notes are on the crystal's structure and ground state.", "r²SCAN can choose the wrong magnetic order, or give one to a crystal that really has none."], "caution": "Some of these results are doubtful; see the notes after them.", "structure": {"cell": {"a": 7.013, "b": 11.051, "c": 6.851}, "sites": [["Cu", "4c", 0.25, 0.25, 0.25], ["Ru", "4a", 0, 0, 0], ["F", "4e", 0, 0.25, 0.3334], ["F", "8h", 0, 0.0315, 0.7361], ["F", "16j", 0.1894, 0.1193, 0.0385]], "relaxed_in": "r²SCAN", "starting_structure": "a guess, made by putting other elements into another crystal's structure, and relaxing or resizing it with learned potentials", "slab": {"atoms": 90, "thickness_A": 18.2, "surface_cell": {"a": 7.42, "b": 9.8, "gamma": 88.7}}}, "values": {"mean_surface_energy_J_per_m2": null, "ionisation_energy_eV": null, "electron_affinity_eV": null}, "ground_state": {"method": "r²SCAN", "program": "dft", "energy_above_hull_meV_per_atom": 0, "magnetic_order": "antiferromagnetic"}, "notes_on_the_results": {"notes": ["As cut, the slab has an electric field inside, from a polar cut or from charge that passes between its sides, and it wasn't relaxed. Another termination of this face needn't have one. Such a field tilts a slab's levels, and makes its energy depend on its thickness. So its figures are unreliable, and none is given as a value.", "The remaining notes are on the crystal's structure and ground state.", "In its magnetic order, a distortion strains the crystal by up to 0.7% and shifts atoms by up to 0.03 Å, which is averaged out in the structure that is given.", "Without a U, the gap in r²SCAN of a compound with moments on an open d shell can be several times too narrow.", "The ground state leaves out spin–orbit coupling, which is strong on Ru, and can change or remove the moments, and with them the order and any gap."], "on_the_method": {"known_error": "None applies, since it gives no value."}}, "run_times": {"this_property": ["The learned potential PET-OMat, first guess at the structure, which DFT may not use (18 atoms): 15 s on 4 vCPUs (Intel Xeon).", "The learned potential PET-OMat, screening and relaxations of candidate slabs, 7 runs: from 66 s (at most 96 atoms, 1 face) to 6.7 min (at most 96 atoms, 12 faces) on 16 vCPUs, summing to 17 min.", "r²SCAN single point, 32 runs (spin-polarised): from 9 s (18 atoms, 45 k-points) to 39 min (90 atoms, 64 k-points, cell with vacuum) on 16 vCPUs, summing to 3.9 h.", "r²SCAN single point (108 atoms, 40 k-points, spin-polarised, cell with vacuum): 16 min on 32 vCPUs (Intel Xeon).", "r²SCAN relaxation in a fixed cell, 2 runs (9 k-points, spin-polarised, cell with vacuum): 3.4 min (54 atoms, 11 steps) and 8.3 min (90 atoms, 8 steps) on 16 vCPUs (Intel Xeon).", "r²SCAN single point with band energies (90 atoms, 16 k-points, bands at 20 k-points, spin-polarised, cell with vacuum): 7.1 min on 16 vCPUs (Intel Xeon).", "r²SCAN single point with band energies (18 atoms, 3×3×3 k-mesh, bands at 1 k-point, spin-polarised): 35 s on 4 vCPUs (Intel Xeon).", "HSE06 single point with band energies (18 atoms, 3×3×3 k-mesh, bands at 4 k-points, spin-polarised): 67 s on 16 vCPUs (Intel Xeon).", "HSE06 single point (54 atoms, 9 k-points, spin-polarised, cell with vacuum): 6.4 min on 16 vCPUs (Intel Xeon).", "Together these used 82 vCPU-hours.", "These runs were for 9 cuts of its faces together."]}}